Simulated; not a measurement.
{"film": "amorphous In–Ga oxide (In:Ga = 1:1)", "defect": "an added O₂ molecule", "series": "O₂ molecules in amorphous In–Ga oxide (In:Ga = 1:1), from site to site", "method": "Plane-wave PAW DFT in our DFT code, at the one k-point (¼, ¼, ¼) and at the film's own fixed lattice. r²SCAN found the structures, with the middle of a smooth cutoff at 330 eV in the searches and then at 540 eV. HSE06, DD-PBE0 and HISS are single points at those structures, at 510 eV. DD-PBE0 has 1/ε∞ = 0.275 of exact exchange, by the film's calculated ε∞, and HISS is a double range-separated hybrid. An even number of electrons was relaxed without spin, and then tested for a lower magnetic state in r²SCAN, but not in the hybrids. \"HSE06, relaxed\" is no single point, but has each structure converged again in HSE06. At each charge DFT relaxed starting structures about the site. Where a first round of those gave a form of the wanted sort, with an even number of electrons, a learned potential proposed more. The lowest form of that sort was taken, which needn't be the lowest in the cell. Where hops were searched, it then settled, step by step, into any lower minimum that it reaches with its charge kept, either over less than 0.2 eV or, if that minimum is no hop away, by a way no higher than its lowest hop. The film wasn't annealed about it. The two added O stay bonded: as a molecule at 0, a superoxide at −1 and a peroxide at −2. Unlike other even forms, the molecule was relaxed with spin, as a triplet, and has to keep at least 1.4 of its spin of 2 on its own atoms. Two separate added O may lie lower, and so may the charge −4, as two oxide ions. The first starts lay within about 3.5 Å of the chosen O, and were followed wherever they relaxed to. No dispersion correction was added, which would lower a molecule's energy in the film. Its turning and rattling are treated as harmonic vibrations, which is crude in a wide void. A hop moves the defect by over 1.5 Å, or changes which anions are bonded to each other. It keeps its charge all the way, and in r²SCAN has a barrier back of at least 0.15 eV. Ways on which the charge leaves for a band weren't aimed at, and don't count. A hop may only cross the void that it's in, and leaving that can take several times as much, so the lowest doesn't show how mobile it is. It starts beside its cell's widest void, so the barriers to leaving that are probably higher than those between narrower places. Only the triplet's moves to other voids were aimed at, and at most sites only to those in which the molecule has at least 1.6 of its spin. That shuts out narrow voids, and any where it shares its spin with the film's O. A way counts if it keeps 1.4 at every minimum, though it may have less at a saddle. Splitting, or bonding to the film's O as a singlet, may be easier. A hop's barrier is r²SCAN's highest saddle over the start, with no zero-point energy or correction for images. Where it has several, those within 0.1 eV of that one were tested too, and some lower ones, as where its prefactor is large. Its rate adds the waiting time over any of them that lengthens the wait by a quarter or more in some method. An untested one may still be the slowest. A rate is along that one way, and counts no time in any minimum but the start. A hop's end may fall further. A single hop may be undone, so these aren't the activation energies of diffusion. Climbing-image nudged elastic bands (NEBs) ran towards the likeliest neighbouring minima. A saddle was sought at each hump, and any that converged was relaxed down both sides, until saddles, or NEBs with no hump, joined the two ends, or a few rounds had run. The lowest hops found are given, with each sort of end in turn. Rates are from harmonic transition-state theory with quantum modes and no thermal expansion, times Skodje and Truhlar's tunnelling factor for a parabolic barrier. A prefactor is one saddle's rate divided by exp(−barrier/kT), so it includes the zero-point energy, which the barrier leaves out. Every method's rate has r²SCAN's prefactor, in which any other mode within 15 cm⁻¹ of zero counts as 15. The modes are the whole cell's, at the lower cutoff. Structures and charges are r²SCAN's. A way that was still unjoined after a few rounds of NEBs was dropped, unless those put it under every joined hop, in which case more were run. In, Ga and Zn count as bonded to O, F or N within 2.65, 2.35 and 2.5 Å, and to Cl within 0.35 more. Two anions are bonded within 2.1 Å, or 2.3 with Cl. A metal's count of O leaves out an added O₂. Its bond to O is broken or made if it passes that length by 0.15 Å on both sides.", "film's_making": "The film is modelled by 8 cubic, periodic and stoichiometric cells of 180 atoms, with no surface and no hydrogen of their own. A learned potential cooled each from a melt, at 10 K/ps from 1,900 to 700 K, at no pressure. r²SCAN relaxed the cells to zero pressure, though a cube keeps a shear stress of about 1 GPa, and aged them: it put a vacancy (neutral, and +2) or a proton at each O, or a hydride beside each metal atom, relaxed, undid that and relaxed again, and kept any form that was over 0.04 eV lower with no O–O or metal–metal bond. A wider search can still find lower ones. A sputtered or ALD film isn't made so, and its structure may differ.", "known_errors": "At 14 sites of seven such defects in two compositions, r²SCAN's search was repeated with about twice the starts and paths. Two, of F and Cl in an O's place, found lower starts and hadn't ended. Of the others' 14 lowest barriers, eight stayed within 0.05 eV, and six fell, by 3 to 23%, so a lower hop is often missed. Converged again in cells four times as large, in r²SCAN at the lower cutoff, 13 barriers moved by 0.06 eV (root mean square; 4% of their mean), and one of them by about 20%. Another, which moves 26 atoms, didn't converge there. At the same structures, 94 r²SCAN barriers, none of them O₂'s, differed in VASP by 0.05 eV (root mean square; 4% of their mean), and the oxide ion's by 9%. Against the RPA at the same structures, 131 barriers of F, Cl, N₂ and the oxide ion differed by 8% in r²SCAN, 4% in HSE06, 5% in DD-PBE0 and 14% in HISS (root mean squares, over their mean of 1.3 eV). These defects' prefactors weren't tested, and nor was the harmonic approximation.", "lab_check": "We know of no measured barrier or rate that is surely this defect's, so these values are unchecked.", "cell": {"atoms": "In36 Ga36 O108", "side_Å": 13.23, "film's_density_g/cm³": 6.02}, "site": "cell 6, site 174, an O that was chosen beside its cell's widest void", "charges": [{"charge": "0", "start": {"it_is": "a triplet O₂ molecule", "bonds": ["O–O at 1.204 Å"], "its_anions": [{"atom": "O", "its_metals_(and_how_many_O_each_has)": "none", "Bader_charge_e": -0.02, "spin": 0.95}, {"atom": "O", "its_metals_(and_how_many_O_each_has)": "none", "Bader_charge_e": -0.06, "spin": 0.91}]}, "other_charges'_lowest_forms,_with_electrons_at_the_conduction_edge": {"−1": {"away_Å": 4.6, "over_this_start,_with_that_move_but_no_barrier_eV": {"r²SCAN": -0.11, "HSE06": -0.27, "DD-PBE0": -0.71, "HISS": -0.88, "HSE06, relaxed": -0.32}}, "−2": {"away_Å": 2.5, "over_this_start,_with_that_move_but_no_barrier_eV": {"r²SCAN": -0.97, "HSE06": -1.32, "DD-PBE0": -2.15, "HISS": -2.28, "HSE06, relaxed": -1.41}}}, "search": "12 relaxations at neighbouring places, 11 NEBs and 7 saddles, some of which may be the same", "hops": [{"hop": "O₂ moves to another place", "its_move_Å": 5.34, "saddles_on_the_way": 1, "film's_change": {"furthest_move": "O by 5.97 Å", "move_over_0.5_Å": "2 O"}, "saddle": {"its_unstable_mode_moves_most": "O", "bonds": ["O–O at 1.241 Å"], "its_anions": [{"atom": "O", "its_metals_(and_how_many_O_each_has)": "Ga at 2.11 Å (4 O)", "Bader_charge_e": -0.22, "spin": 0.68}, {"atom": "O", "its_metals_(and_how_many_O_each_has)": "none", "Bader_charge_e": -0.03, "spin": 0.93}], "atoms_within_3.5_Å_of_the_moving_O_xyz": "O 0.00 0.00 0.00; O 0.42 1.11 -0.36; O 1.65 0.26 1.41; Ga -1.37 1.37 -1.45; O -0.12 0.21 -2.47; O -1.20 -0.54 2.17; O -2.41 -0.07 -0.77; O 1.88 -1.50 -0.83; Ga 0.56 -1.09 2.30; Ga 1.72 -0.06 -2.01; O -1.59 2.23 0.28; In -2.66 0.59 1.28; Ga 3.00 -0.68 0.51; Ga 1.61 1.92 2.09; O 3.18 0.67 -1.14", "imaginary_wavenumber_cm⁻¹": 152}, "end": {"it_is": "a triplet O₂ molecule", "bonds": ["O–O at 1.220 Å"], "its_anions": [{"atom": "O", "its_metals_(and_how_many_O_each_has)": "In at 2.44 Å (5 O)", "Bader_charge_e": -0.14, "spin": 0.81}, {"atom": "O", "its_metals_(and_how_many_O_each_has)": "none", "Bader_charge_e": -0.03, "spin": 0.92}]}, "end_over_the_start_eV": {"r²SCAN": 0.99, "HSE06": 1.12, "DD-PBE0": 1.12, "HISS": 1.16}, "barrier_eV": {"r²SCAN": 3.28, "HSE06": 3.39, "DD-PBE0": 3.4, "HISS": 3.45, "HSE06, relaxed": 3.31}, "barrier's_range_across_methods": {"eV": 0.16, "percent_of_their_mean": 5}, "zero-point_change_eV": 0.04, "rates": {"100 °C": {"prefactor_THz": 0.61, "log10_of_the_rate_per_second": {"r²SCAN": -32.6, "HSE06": -34.0, "DD-PBE0": -34.1, "HISS": -34.8, "HSE06, relaxed": -32.9}, "range_in_decades": 2.2}, "250 °C": {"prefactor_THz": 0.7, "log10_of_the_rate_per_second": {"r²SCAN": -19.8, "HSE06": -20.8, "DD-PBE0": -20.9, "HISS": -21.4, "HSE06, relaxed": -20.0}, "range_in_decades": 1.6}, "400 °C": {"prefactor_THz": 0.74, "log10_of_the_rate_per_second": {"r²SCAN": -12.7, "HSE06": -13.5, "DD-PBE0": -13.6, "HISS": -14.0, "HSE06, relaxed": -12.9}, "range_in_decades": 1.2}}, "notes": ["At the end, relaxing in HSE06 led to another structure, with a move of 1.2 Å, so that has no value."]}], "notes": ["In r²SCAN, HSE06, DD-PBE0, HISS and relaxed HSE06, another charge's lowest form lies under the top of every hop that was found, so it may sooner change its charge in a film that has free electrons. Doing so in place may take more."]}], "note_on_the_runs": "A run of rough relaxations has up to four, with the time of all and the steps of the longest.", "run_times": ["rough r²SCAN relaxations of a search, in our DFT code, 3 runs (182 atoms): 1,845 to 2,930 s each on 8 vCPUs (AMD EPYC, Intel Xeon).", "rough r²SCAN bands, with their saddles and descents, in our DFT code, 11 runs (182 atoms): 443 to 10,842 s each on 8 vCPUs (AMD EPYC, Intel Xeon).", "r²SCAN saddle search and single point, in our DFT code (182 atoms): 562 s on 16 vCPUs (AMD EPYC).", "single points in HSE06, DD-PBE0, HISS, with the search for lower states, in our DFT code (182 atoms): 286 s on one H100.", "HSE06 saddle search and single point, in our DFT code (182 atoms): 10,466 s on 32 vCPUs (Intel Xeon).", "r²SCAN relaxation and single point, in our DFT code (182 atoms): 585 s on 16 vCPUs (AMD EPYC).", "single points in HSE06, DD-PBE0, HISS, with the search for lower states, in our DFT code (182 atoms): 5,109 s on 32 vCPUs (AMD EPYC).", "HSE06 relaxation and single point, in our DFT code (182 atoms): 80 s on one H100.", "the whole cell's rough r²SCAN force constants, by finite differences, in our DFT code (182 atoms): 16,853 s on 8 vCPUs (AMD EPYC).", "the whole cell's rough r²SCAN force constants, by finite differences, in our DFT code (182 atoms): 393 s on one H100."]}